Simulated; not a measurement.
{"formula": "CaZnAl", "space_group": "Imm2", "property": "plasma frequency and Fermi velocity", "method": {"name": "r²SCAN", "program": "The DFT code and BoltzTraP2 26.3.1", "known_error": "In our tests on 28 metals, its plasma frequencies missed the measured ones by 13% in the median and were mostly too high, most of all in the magnets Fe and FeSn, at 1.7 and 2.6 times the measured."}, "notes": ["BoltzTraP2 interpolated the bands from 317 irreducible k-points. The sums over the Fermi surface are at 300 K, without spin–orbit coupling. The plasma frequency is Drude's, unscreened. All electrons are taken to have one mean free path λ, which isn't calculated. Correlations that make electrons heavier are left out."], "structure": {"cell": {"a": 4.536, "b": 7.285, "c": 7.837}, "sites": [["Ca", "2a", 0, 0, 0], ["Ca", "2b", 0, 0.5, 0.0792], ["Zn", "4d", 0, 0.2061, 0.3761], ["Al", "4d", 0, 0.3064, 0.7067]], "relaxed_in": "r²SCAN", "starting_structure": "a guess, made by putting other elements into another crystal's structure, and relaxing or resizing it with learned potentials"}, "values": {"plasma_frequency_eV": 4.02, "rms_fermi_velocity_1e5_m_per_s": 6.1, "resistivity_times_mean_free_path_1e-16_ohm_m2": 19.9, "lowest_plasma_frequency_eV": 3.71, "highest_plasma_frequency_eV": 4.44, "resistivity_times_mean_free_path_along_best_axis_1e-16_ohm_m2": 17.5, "resistivity_times_mean_free_path_along_worst_axis_1e-16_ohm_m2": 23.3}, "ground_state": {"method": "r²SCAN", "program": "dft", "energy_above_hull_meV_per_atom": 0, "magnetic_order": "none"}, "notes_on_the_results": {"notes": ["The plasma frequency is 4.44 eV along a, 3.86 along c and 3.71 along b, with a root mean square of 4.02. On their own k-mesh, these sums have 0.36 states per eV and atom at the Fermi level.", "The resistivity times λ is 17.5 × 10⁻¹⁶ Ω m² along a, 19.6 along b and 23.3 along c, with a harmonic mean of 19.9."]}, "run_times": {"this_property": ["r²SCAN single point with band energies (6 atoms, 360 k-points, bands at 106 k-points): 17 s on 4 vCPUs (AMD EPYC).", "r²SCAN single point with band energies, 2 runs (6 atoms, 360 k-points): 12 s (bands at 320 k-points) and 13 s (bands at 317 k-points) on 16 vCPUs (AMD EPYC).", "BoltzTraP2, band interpolation and Boltzmann transport, 2 runs (6 atoms, 4 bands): 6 s (106 irreducible k-points) and 7 s (317 irreducible k-points) on 4 vCPUs (AMD EPYC).", "Together these used 8.7 vCPU-minutes."]}}